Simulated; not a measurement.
{"material": "Fm-3m Yb(100) on I4/mcm Ba₃SiO₅(001)", "family": "metals on semiconductors and insulators", "design": {"substrate": "Ba3SiO5", "film": "Yb", "fit": 1}, "method": "One abrupt interface between two stoichiometric slabs in vacuum, at 0 K, with the film strained to the substrate. Indices are on the axes of each space group's standard setting. Each crystal was relaxed beforehand in r²SCAN+rVV10 in VASP. The learned potential PET-MAD ranked its faces and endings, and with D3 chose the arrangement, and but for magnetic metals and some other magnets set the film's thinning and inner displacements and each slab's far face, which DFT holds as they are. r²SCAN+rVV10 in our DFT code (PAW, 480 eV, dipole correction) relaxed up to 6 Å on each side of the interface, and the same atoms of each slab alone, for up to three pairs of endings. The values are those of the pair with the highest work of separation less the cost of its two cuts, which is the potential's less what the bare slabs gain in DFT. Band edges are those of the unstrained bulk crystals in HSE06, plus any spin–orbit shift from r²SCAN in VASP, lined up by the atoms' potentials in each slab's middle, and followed to the interface along any field there.", "check_against_measurements": {"summary": "The barriers were compared with published measurements on 249 pairs, whatever face was measured and with a pair's two barriers related by its measured gap, and were 0.45 eV off for electrons and 0.53 for holes (root mean square), with the largest misses on wide gaps. Their differences between two substrates under one metal beat predicting none, though for electrons only narrowly without the gaps of over 5 eV, but those between two metals on one substrate didn't: they were 0.44 eV off against 0.38, though 70% of those measured at 0.2 eV or more had the right sign. The works were compared with those of 62 pairs, mostly from liquid drops on ceramics or glass and then raised by 28% (the median by which the solid metals' calculated surface energies exceed their liquids' measured surface tensions), and were 0.76 J/m² too high on average, most of all on nitrides, SiC and diamond, and their differences were worse than predicting none (1.04 against 0.54 J/m²). The dipole is unchecked. Where two metals' barriers were calculated to differ by 0.65 eV or more, the measured difference was typically a third of that, so a ranking of metals is the calculation's, and may not hold in real contacts. The 25 electron barriers that were calculated at 0.6 eV or less, with 1.5 eV or more for holes, were 0.5 eV too low on average. About a fifth of the library was added after this comparison: most of its magnets, ordered alloys and semimetals, every crystal of over 24 atoms, and those with Pr, Nd or a noble gas. Eleven electron barriers with those metals, seven of them Cr's, were then 0.77 eV off, or 0.43 without Cr on BN, which was 2.2 eV too low. Three more were stopped unfinished.", "properties": {"electron barrier": {"bar": "missed, with an error in a change of substrate of 0.63 eV, against a bar of 0.40 and 1.31 for predicting no change", "least_change_taken_as_resolved": "0.65 eV"}, "hole barrier": {"bar": "missed, with an error in a change of substrate of 0.80 eV, against a bar of 0.40 and 1.71 for predicting no change", "least_change_taken_as_resolved": "0.8 eV"}}, "failed": {"a barrier's change between two metals on one substrate": "an error of 0.44 eV, against a bar of 0.40 and 0.38 for predicting no change", "work of separation": "an error in a change of 1.04 J/m², against a bar of 0.45 and 0.54 for predicting no change"}}, "warnings": ["Nothing tests how far the two crystals would react in time, or whether this interface could be grown. Other faces, endings or oxygen contents can give very different values."], "caution": "Some of these results are doubtful; see the notes after them.", "substrate": {"formula": "Ba3SiO5", "space_group": "I4/mcm", "lattice_lengths_A": [7.252, 7.252, 11.241], "face": "(001)", "cells_in_the_ending": 1, "outer_planes_before_relaxing": "Ba₂O, O₄ at 1.8 Å, Ba₂Si₂ at 2.8 Å (the cut goes through a plane of Ba₄O₂, and leaves it partly filled, with Ba₂O)", "on_the_relaxed_bare_face": "each element's outermost atom lies at a depth of 0.0 Å for O, 0.0 Å for Ba and 2.6 Å for Si", "hse06_gap_eV": 4.94, "r2scan_rvv10_gap_without_spin_orbit_coupling_eV": 3.93, "spin_orbit_coupling_included": true, "bare_ionisation_energy_eV": 2.91, "bare_electron_affinity_eV": -2.03}, "film": {"formula": "Yb", "space_group": "Fm-3m", "lattice_lengths_A": [5.35, 5.35, 5.35], "face": "(100)", "cells_in_the_ending": 1, "outer_planes_before_relaxing": "Yb, Yb at 2.7 Å", "note": "The lattice lengths are the unstrained crystal's, and the bare levels the strained film's.", "bare_work_function_eV": 2.67}, "fit": "4 cells of Yb(100) on 1 of Ba₃SiO₅(001), with [01-1] along [100], in 52.6 Å² and 92 atoms; the film is strained by −4.2% and −4.2% in the plane and +6.3% along its normal", "values": {"electron_barrier_eV": 1.66, "hole_barrier_eV": 3.27, "work_of_separation_J_per_m2": 0.97, "shortest_distance_across_A": 2.17, "interface_dipole_eV": 3.03}, "standard_errors": {"electron_barrier_eV": 0.12, "hole_barrier_eV": 0.12, "interface_dipole_eV": 0.12}, "definitions": {"electron_barrier_eV": "The substrate's conduction edge less the Fermi level.", "hole_barrier_eV": "The Fermi level less the substrate's valence edge.", "work_of_separation_J_per_m2": "The energy to part the interface into two relaxed slabs, with the film still strained.", "shortest_distance_across_A": "The shortest distance between an atom of the substrate and one of the film.", "interface_dipole_eV": "How far joining raises the film's levels against the substrate's, from where a common vacuum level puts them.", "standard_errors": "Rough allowances for tied endings, a field in a slab, charge in r²SCAN's bands or a semimetal's gap on the k-mesh. They aren't statistical, and leave out the method's own error."}, "search": ["the learned potential PET-MAD, with D3's dispersion, relaxed 32 placings, and has a work of separation of 0.94 J/m² for this one", "Ba₃SiO₅ ends, before relaxing and in one cell of its face, in Ba₂O, O₄ at 1.8 Å, Ba₂Si₂ at 2.8 Å (the cut goes through a plane of Ba₄O₂, and leaves it partly filled, with Ba₂O)", "the potential has no spin, and was given Ca in place of Yb"], "other_endings": [], "bonding": "shortest distance across 2.17 Å (Yb–O, the film's atom first); contacts within 1.17 times their covalent radii and 0.7 Å of both atoms' shortest: Yb–O 3.8 per nm² at 2.17–2.21 Å, Yb–Ba 5.7 per nm² at 4.02–4.30 Å", "structure": {"cell_A": [[7.252, 0.0, 0.0], [0.0, 7.252, 0.0], [0.0, 0.0, 50.4]], "symbols": "Ba Ba O O O O O Ba Ba Si Si O O O O Ba Ba Ba Ba O O O O O O Ba Ba Si Si O O O O Ba Ba Ba Ba O O O O O O Ba Ba Si Si O O O O Ba Ba Ba Ba O O O O O O Ba Ba Si Si O O O O Ba Ba O Yb Yb Yb Yb Yb Yb Yb Yb Yb Yb Yb Yb Yb Yb Yb Yb Yb Yb Yb Yb", "substrate_atoms": 72, "positions_from_the_learned_potential_A": [[6.09, 1.93, 6.58], [1.16, 5.32, 6.58], [7.24, 7.24, 6.52], [4.51, 1.06, 8.29], [6.27, 4.45, 8.18], [2.74, 6.19, 8.27], [0.99, 2.77, 8.19], [0.0, 0.0, 9.3], [3.63, 3.63, 9.25], [0.0, 3.62, 9.18], [3.63, 7.25, 9.16], [6.38, 2.66, 10.19], [4.6, 6.38, 10.18], [0.88, 4.6, 10.18], [2.65, 0.86, 10.19], [2.31, 5.93, 11.99], [4.94, 1.32, 11.99], [1.32, 2.31, 11.99], [5.93, 4.94, 11.99], [3.63, 3.63, 11.99], [0.0, 0.0, 11.99], [0.93, 4.55, 13.82], [2.7, 0.93, 13.82], [6.32, 2.7, 13.82], [4.55, 6.32, 13.82], [3.63, 3.63, 14.8], [0.0, 0.0, 14.8], [3.63, 0.0, 14.8], [0.0, 3.63, 14.8], [2.7, 6.32, 15.79], [0.93, 2.7, 15.79], [4.55, 0.93, 15.79], [6.32, 4.55, 15.79], [5.93, 2.31, 17.61], [1.32, 4.94, 17.61], [4.94, 5.93, 17.61], [2.31, 1.32, 17.61], [0.0, 0.0, 17.61], [3.63, 3.63, 17.61], [4.55, 0.93, 19.44], [6.32, 4.55, 19.44], [2.7, 6.32, 19.44], [0.93, 2.7, 19.44], [0.0, 0.0, 20.42], [3.63, 3.63, 20.42], [0.0, 3.63, 20.42], [3.63, 0.0, 20.42], [6.32, 2.7, 21.41], [4.55, 6.32, 21.41], [0.93, 4.55, 21.41], [2.7, 0.93, 21.41], [2.31, 5.95, 23.22], [4.95, 1.3, 23.2], [1.29, 2.32, 23.22], [5.96, 4.94, 23.24], [3.64, 3.62, 23.31], [7.25, 0.0, 23.35], [0.93, 4.57, 25.07], [2.73, 0.94, 24.99], [6.34, 2.72, 25.05], [4.5, 6.26, 25.13], [3.66, 3.58, 25.8], [0.01, 0.01, 25.99], [3.6, 0.04, 26.04], [0.02, 3.63, 26.09], [2.62, 6.49, 27.09], [1.02, 2.64, 26.93], [4.54, 0.97, 27.01], [6.29, 4.58, 27.0], [4.72, 5.62, 28.61], [2.5, 1.65, 28.68], [3.82, 3.58, 30.02], [7.21, 3.59, 43.88], [1.78, 1.78, 40.95], [7.22, 3.6, 37.97], [1.75, 1.93, 34.92], [5.61, 3.26, 31.28], [3.59, 3.59, 43.88], [5.4, 1.78, 40.95], [3.59, 3.6, 37.97], [5.42, 1.67, 35.02], [2.32, 3.84, 31.61], [7.21, 7.22, 43.88], [1.78, 5.41, 40.95], [7.22, 7.22, 37.97], [1.78, 5.53, 35.06], [0.08, 7.1, 31.95], [3.59, 7.22, 43.88], [5.4, 5.41, 40.95], [3.59, 7.22, 37.97], [5.41, 5.22, 34.85], [3.7, 0.05, 32.29]], "relaxed_positions_A": [[6.09, 1.93, 6.58], [1.16, 5.32, 6.58], [7.24, 7.24, 6.52], [4.51, 1.06, 8.29], [6.27, 4.45, 8.18], [2.74, 6.19, 8.27], [0.99, 2.77, 8.19], [0.0, 0.0, 9.3], [3.63, 3.63, 9.25], [0.0, 3.62, 9.18], [3.63, 7.25, 9.16], [6.38, 2.66, 10.19], [4.6, 6.38, 10.18], [0.88, 4.6, 10.18], [2.65, 0.86, 10.19], [2.31, 5.93, 11.99], [4.94, 1.32, 11.99], [1.32, 2.31, 11.99], [5.93, 4.94, 11.99], [3.63, 3.63, 11.99], [0.0, 0.0, 11.99], [0.93, 4.55, 13.82], [2.7, 0.93, 13.82], [6.32, 2.7, 13.82], [4.55, 6.32, 13.82], [3.63, 3.63, 14.8], [0.0, 0.0, 14.8], [3.63, 0.0, 14.8], [0.0, 3.63, 14.8], [2.7, 6.32, 15.79], [0.93, 2.7, 15.79], [4.55, 0.93, 15.79], [6.32, 4.55, 15.79], [5.93, 2.31, 17.61], [1.32, 4.94, 17.61], [4.94, 5.93, 17.61], [2.31, 1.32, 17.61], [0.0, 0.0, 17.61], [3.63, 3.63, 17.61], [4.55, 0.93, 19.44], [6.32, 4.55, 19.44], [2.7, 6.32, 19.44], [0.93, 2.7, 19.44], [0.0, 0.0, 20.42], [3.63, 3.63, 20.42], [0.0, 3.63, 20.42], [3.63, 0.0, 20.42], [6.32, 2.7, 21.41], [4.55, 6.32, 21.41], [0.93, 4.55, 21.41], [2.7, 0.93, 21.41], [2.31, 5.96, 23.24], [4.95, 1.3, 23.24], [1.29, 2.32, 23.25], [5.97, 4.94, 23.26], [3.64, 3.62, 23.31], [7.25, 0.01, 23.32], [0.94, 4.58, 25.07], [2.67, 0.89, 25.01], [6.38, 2.72, 25.05], [4.53, 6.32, 25.07], [3.66, 3.62, 25.85], [0.02, 0.03, 26.01], [3.62, 0.03, 26.05], [0.03, 3.65, 26.1], [2.73, 6.4, 27.11], [1.04, 2.68, 26.95], [4.53, 1.02, 26.97], [6.28, 4.6, 26.96], [4.78, 5.62, 28.7], [2.53, 1.65, 28.71], [3.95, 3.52, 30.06], [7.04, 3.56, 43.12], [1.61, 1.75, 40.19], [7.05, 3.57, 37.21], [1.57, 1.85, 34.57], [5.78, 3.07, 31.23], [3.42, 3.56, 43.12], [5.23, 1.75, 40.19], [3.42, 3.57, 37.21], [5.26, 1.71, 34.65], [2.56, 3.85, 31.69], [7.04, 7.19, 43.12], [1.61, 5.38, 40.19], [7.05, 7.19, 37.21], [1.61, 5.45, 34.71], [-0.02, 6.98, 31.96], [3.42, 7.19, 43.12], [5.23, 5.38, 40.19], [3.42, 7.19, 37.21], [5.22, 5.23, 34.49], [3.57, 0.09, 32.27]], "largest_force_eV_per_A": 0.04}, "notes_on_the_results": {"known_limit": "Against measurements of liquid metals on crystals with a gap, this method's works of separation did worse than predicting no change. They are those of ideal, clean faces, and can be many times the measured ones, above all on diamond, SiC and nitrides. Our DFT code often warns that a k-mesh, which is shifted off Γ, lacks the crystal's symmetry. For 107 bulk crystals with that warning, the HSE06 gaps were within 0.1 eV of VASP's. Its effect on the slabs is untested. ", "warnings": ["The slab of Ba₃SiO₅ carries a field, by which its levels are put 0.82 eV lower at the interface than in its middle. The values are less sure for that.", "Alone, the slab of Ba₃SiO₅ has states deep in its gap, as a face that isn't fully reconstructed does. Its bare levels, the dipole and the work may therefore be far from a real surface's, and so may the line-up where the crystals hardly bond.", "The joined cell has rearranged, moving an atom of O in Ba₃SiO₅ by 1.3 Å and an atom of Yb in Yb by 1.4 Å, and another search could end elsewhere."]}, "run_times": ["structure search with the learned potential PET-MAD and D3 (92 atoms): 223 s on 16 vCPUs (AMD EPYC).", "r²SCAN+rVV10 potentials and edges of a bulk crystal in our DFT code (18 atoms): 9 s on 16 vCPUs (AMD EPYC).", "HSE06 band edges of a bulk crystal in our DFT code (18 atoms): 22 s on 16 vCPUs (Intel Xeon).", "r²SCAN+rVV10 relaxation of a slab in our DFT code, 2 runs (20 to 92 atoms): 401 to 2,945 s each on 16 vCPUs (Intel Xeon).", "r²SCAN+rVV10 single point of a slab in our DFT code (92 atoms): 1,766 s on 60 vCPUs (Intel Xeon).", "r²SCAN+rVV10 relaxation of a slab in our DFT code (72 atoms): 96 s on 16 vCPUs (Intel Xeon).", "r²SCAN+rVV10 single point of a slab in our DFT code (72 atoms): 212 s on 16 vCPUs (Intel Xeon).", "r²SCAN+rVV10 single point of a slab in our DFT code (20 atoms): 369 s on 16 vCPUs (Intel Xeon)."]}